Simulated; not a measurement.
{"formula": "AuNb2Te4", "space_group": "P3m1", "property": "plasma frequency and Fermi velocity", "method": {"name": "r²SCAN+rVV10", "program": "The DFT code and BoltzTraP2 26.3.1", "known_error": "In our tests on 28 metals, its plasma frequencies missed the measured ones by 13% in the median and were mostly too high, most of all in the magnets Fe and FeSn, at 1.7 and 2.6 times the measured."}, "notes": ["BoltzTraP2 interpolated the bands from 147 irreducible k-points. The sums over the Fermi surface are at 300 K, without spin–orbit coupling. The plasma frequency is Drude's, unscreened. All electrons are taken to have one mean free path λ, which isn't calculated. Correlations that make electrons heavier are left out."], "caution": "The crystal's structure or ground state is in some doubt; see the notes after the results.", "structure": {"cell": {"a": 3.766, "c": 14.771}, "sites": [["Au", "1a", 0, 0, 0], ["Nb", "1a", 0, 0, 0.24], ["Nb", "1b", "1/3", "2/3", 0.7072], ["Te", "1a", 0, 0, 0.5868], ["Te", "1a", 0, 0, 0.8248], ["Te", "1b", "1/3", "2/3", 0.1214], ["Te", "1b", "1/3", "2/3", 0.3608]], "relaxed_in": "r²SCAN+rVV10", "starting_structure": "a guess, made by putting other elements into a structure that a learned potential had relaxed, and scaling its cell"}, "values": {"plasma_frequency_eV": 2.35, "rms_fermi_velocity_1e5_m_per_s": 3.29, "resistivity_times_mean_free_path_1e-16_ohm_m2": 30.0, "lowest_plasma_frequency_eV": 1.99, "highest_plasma_frequency_eV": 2.51, "resistivity_times_mean_free_path_along_best_axis_1e-16_ohm_m2": 24.5, "resistivity_times_mean_free_path_along_worst_axis_1e-16_ohm_m2": 54.9}, "ground_state": {"method": "r²SCAN+rVV10", "program": "dft", "energy_above_hull_meV_per_atom": 105, "magnetic_order": "none", "kind_of_order_is_decided_in_this_method": false}, "notes_on_the_results": {"notes": ["The plasma frequency is 2.51 eV in the ab plane and 1.99 along c, with a root mean square of 2.35. On their own k-mesh, these sums have 0.51 states per eV and atom at the Fermi level.", "The resistivity times λ is 24.5 × 10⁻¹⁶ Ω m² in the ab plane and 54.9 along c, with a harmonic mean of 30.0.", "The remaining notes are on the crystal's structure and ground state.", "The magnetic order is undecided, since the lowest states are too close to rank with confidence."]}, "run_times": {"this_property": ["r²SCAN+rVV10 single point with band energies (7 atoms, 324 k-points, bands at 69 k-points): 21 s on 4 vCPUs (AMD EPYC).", "r²SCAN+rVV10 single point with band energies, 2 runs (7 atoms, 324 k-points): 10 s (bands at 147 k-points) and 19 s (bands at 320 k-points) on 16 vCPUs (AMD EPYC).", "BoltzTraP2, band interpolation and Boltzmann transport, 2 runs (7 atoms, 3 bands): 2 s (69 irreducible k-points) and 3 s (147 irreducible k-points) on 4 vCPUs (AMD EPYC).", "Together these used 9.5 vCPU-minutes."]}}